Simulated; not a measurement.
{"formula": "LaNi4P12", "space_group": "Im-3", "property": "orbital make-up of the electronic states", "method": {"name": "r²SCAN, with Löwdin's projections of the states", "program": "our DFT code", "known_error": "In our tests on 61 crystals, our DFT code and VASP agreed within 0.05 eV on a centre and 1 point on a share nine times in ten, but another choice of orbitals often changes a share by 10 to 60% of itself, and typically moves a centre by 0.1 eV, or by 0.3 for an early metal's d and 0.7 for a metal's p."}, "notes": ["Our DFT code projects the states on free atoms' orbitals, made orthogonal by Löwdin's method, and our own script averages over energy, so counts and shares are approximate.", "A shell's centre is the mean energy of the middle 80% of its filled states, over all its element's atoms, and its marks are the means around their 10% and 90% points. Its count includes its share of the bonds, so a formally empty shell has one too.", "Energies are from the Fermi level, and states are counted down to −12 eV, or −17 for La 5d and P 3p. A shell may have gaps between its marks, so its centre is a mean and needn't be a level. Weight in a distant band can pull a mark far out, and the centre too.", "Densities of states are of both spins, and are converged to about 5%, except beside narrow peaks and in dips. Those at the Fermi level are averaged over about 0.1 eV, so beside a steep edge they take in its tail.", "The rest of the states lies in shells that aren't named, such as most elements' outer s, or in no orbital, as between the atoms. Most metals' empty p shells aren't projected on, so their neighbours' counts and shares take in part of that weight.", "The d shell of La is wide enough to take in part of the neighbours' states, so its weight in the filled states and at the Fermi level can be too high.", "The f shell of La is empty in the free atom, so its count is mixed in from other states, and its weight in the filled states and at the Fermi level depends much on the projection."], "structure": {"cell": {"a": 7.915}, "sites": [["La", "2a", 0, 0, 0], ["Ni", "8c", 0.25, 0.25, 0.25], ["P", "24g", 0, 0.1434, 0.3595]], "relaxed_in": "r²SCAN", "starting_structure": "a guess, made by putting other elements into another crystal's structure, and relaxing or resizing it with learned potentials"}, "values": {"filled_shells": {"La 5d": {"electrons_per_atom": 2.2, "centre_eV": -5.55, "lower_mark_eV": null, "upper_mark_eV": -1.2}, "La 4f": {"electrons_per_atom": 0.3, "centre_eV": -2.51, "lower_mark_eV": -6.5, "upper_mark_eV": -0.3}, "Ni 3d": {"electrons_per_atom": 8.8, "centre_eV": -3.23, "lower_mark_eV": -5.1, "upper_mark_eV": -1.7}, "P 3p": {"electrons_per_atom": 3.4, "centre_eV": -5.21, "lower_mark_eV": -10.4, "upper_mark_eV": -2.0}}, "states_at_the_fermi_level_per_eV_per_atom": 0.57, "mean_states_per_eV_per_atom_in_ranges_from_the_fermi_level": {"−1.5 to 0 eV": 0.28, "−0.3 to 0 eV": 0.48, "0 to 0.3 eV": 0.65, "0 to 1.5 eV": 0.52}, "shares_at_the_fermi_level_percent": {"P 3p": 39, "Ni 3d": 31, "La 5d": 11, "La 4f": 2, "the rest": 18}, "states_at_the_fermi_level_per_eV_per_atom_of_its_element": {"La 5d": 1.02, "La 4f": 0.17, "Ni 3d": 0.76, "P 3p": 0.31}}, "ground_state": {"method": "r²SCAN", "program": "our DFT code", "energy_above_hull_meV_per_atom": 115, "magnetic_order": "none"}, "notes_on_the_results": {"notes": ["Part of La 5d lies far down, among the s bands, which pull its lower mark down to −12.3 eV, so that isn't given as a value.", "Within 1.5 eV of the Fermi level the density of states, per eV and atom and averaged over about 0.1 eV, is highest (0.67) at +0.15 eV. It stays above half of that from −0.78 to +0.42 eV. Within 1.5 eV of the Fermi level it is lowest (0.029) at −1.35 eV."]}, "run_times": {"this_property": ["Our DFT code, r²SCAN single point with density of states (17 atoms, 7×7×7 k-mesh, 12×12×12 k-mesh for the density of states): 25 s on 16 vCPUs (Intel Xeon)."]}}